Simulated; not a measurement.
{"formula": "AuGa5Te8", "space_group": "C2", "property": "surface energy and band edges", "of": {"face": "(1 1 0)", "terminations": ["Ga (out of 3 Ga), with Te at 2.22 Å beneath it as cut", "2 Ga (out of 3 Ga), with Te at 0.82 Å beneath it as cut"]}, "method": {"name": "r²SCAN+rVV10 on a slab", "program": "dft"}, "notes": ["The cut shares one plane's atoms unevenly between the two sides, and a face that ends in a whole plane can have very different values.", "The cut breaks 8.1 Ga–Te (2.59 to 2.71 Å) bonds per nm², for the two new faces together.", "The slab's two sides differ, so its energy and stress are their means, and any pair of numbers is in the order of the terminations.", "The slab is bare and stoichiometric. A learned potential (PET-OMat) chose its cut.", "The values leave out spin–orbit coupling.", "The remaining notes are on the crystal's structure and ground state.", "The ground state's two gaps alone don't show whether spin–orbit coupling has inverted the bands.", "Without spin–orbit coupling, a narrow gap in r²SCAN+rVV10 of a compound of Sb, Te, Hg or Tl can be too wide as well as too narrow.", "With spin–orbit coupling a gap in r²SCAN+rVV10 is usually too narrow, unless the bands are inverted, so it needn't be nearer the real one than the gap without."], "caution": "Some of these results are doubtful; see the notes after them.", "structure": {"cell": {"a": 8.474, "b": 11.872, "c": 8.479, "beta": 90.29}, "sites": [["Au", "2a", 0, 0, 0], ["Ga", "2a", 0, 0.4861, 0], ["Ga", "2b", 0, 0.0105, 0.5], ["Ga", "2b", 0, 0.4974, 0.5], ["Ga", "4c", 0.2351, 0.2481, 0.2494], ["Te", "4c", 0.0079, 0.6304, 0.2475], ["Te", "4c", 0.0274, 0.1363, 0.7466], ["Te", "4c", 0.2448, 0.868, 0.4825], ["Te", "4c", 0.2492, 0.3596, 0.9846]], "relaxed_in": "r²SCAN+rVV10", "starting_structure": "a guess, made by putting other elements into another crystal's structure, and relaxing or resizing it with learned potentials", "slab": {"atoms": 42, "thickness_A": 20.7, "surface_cell": {"a": 7.29, "b": 8.48, "gamma": 90.2}}}, "values": {"mean_surface_energy_J_per_m2": null, "ionisation_energy_eV": null, "electron_affinity_eV": null}, "ground_state": {"method": "r²SCAN+rVV10", "program": "dft", "energy_above_hull_meV_per_atom": 4, "magnetic_order": "none"}, "notes_on_the_results": {"notes": ["As cut, the slab seems to have an electric field inside, from a polar cut or from charge that passes between its sides, and it wasn't relaxed. Another termination of this face needn't have one. Such a field tilts a slab's levels, and makes its energy depend on its thickness. So its figures are unreliable, and none is given as a value."], "on_the_method": {"known_error": "None applies, since it gives no value."}}, "run_times": {"this_property": ["The learned potential PET-OMat, first guess at the structure, which DFT may not use (14 atoms): 10 s on 4 vCPUs (AMD EPYC).", "The learned potential PET-OMat, screening and relaxations of candidate slabs, 4 runs (at most 128 atoms): from 69 s (1 face) to 5.7 min (16 faces) on 16 vCPUs, summing to 12 min.", "r²SCAN+rVV10 relaxation in a fixed cell, 8 runs (cell with vacuum): from 46 s (28 atoms, 8 k-points, 7 steps) to 8.1 min (84 atoms, 15 k-points, 7 steps) on 16 vCPUs (Intel Xeon), summing to 33 min.", "r²SCAN+rVV10 single point, 30 runs: from 11 s (14 atoms, 4×4×4 k-mesh) to 9.3 min (84 atoms, 32 k-points, cell with vacuum) on 16 vCPUs, summing to 81 min.", "r²SCAN+rVV10 single point with band energies, 2 runs (cell with vacuum): 6.8 min (70 atoms, 12 k-points, bands at 14 k-points) and 7.2 min (42 atoms, 40 k-points, bands at 17 k-points) on 16 vCPUs (Intel Xeon).", "r²SCAN+rVV10 single point with band energies, 2 runs (14 atoms, bands at 1 k-point): 20 s (45 k-points) and 59 s (48 k-points) on 4 vCPUs (Intel Xeon).", "HSE06 single point with band energies (14 atoms, 45 k-points, bands at 2 k-points): 26 s on 32 vCPUs (AMD EPYC).", "HSE06 single point with band energies (14 atoms, 45 k-points, bands at 5 k-points): 64 s on 32 vCPUs (AMD EPYC).", "HSE06 single point, 3 runs (cell with vacuum): from 4.2 min (42 atoms, 4 k-points) to 17 min (56 atoms, 6 k-points) on 16 vCPUs (Intel Xeon), summing to 26 min.", "Together these used 45 vCPU-hours.", "These runs were for 7 cuts of its faces together."]}}